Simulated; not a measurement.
{"material": "I4/m Nb₅Se₄(100) on Pnma LaYO₃(100)", "family": "metals on semiconductors and insulators", "design": {"substrate": "LaYO3", "film": "Nb5Se4", "fit": 1}, "method": "One abrupt interface between two stoichiometric slabs in vacuum, at 0 K, with the film strained to the substrate. Each crystal was relaxed beforehand in r²SCAN+rVV10 in VASP. The learned potential PET-MAD ranked its faces and endings, and with D3 chose the arrangement, and but for a ferromagnet set the film's thinning and inner displacements and each slab's far face, which DFT holds as they are. r²SCAN+rVV10 in our DFT code (PAW, 480 eV, dipole correction) relaxed up to 6 Å on each side of the interface, and the same atoms of each slab alone, for up to three pairs of endings. The values are those of the pair with the highest work of separation less what its two cuts cost in the potential. Band edges are those of the unstrained bulk crystals in HSE06, plus any spin–orbit shift from r²SCAN in VASP, lined up by the atoms' potentials in each slab's middle, and followed to the interface along any field there.", "check_against_measurements": {"summary": "The barriers were compared with published measurements on 249 pairs, whatever face was measured and with a pair's two barriers related by its measured gap, and were 0.45 eV off for electrons and 0.53 for holes (root mean square), with the largest misses on wide gaps. Their differences between two substrates under one metal beat predicting none, though for electrons only narrowly without the gaps of over 5 eV, but those between two metals on one substrate didn't: they were 0.44 eV off against 0.38, though 70% of those measured at 0.2 eV or more had the right sign. The works were compared with those of 62 pairs, mostly from liquid drops on ceramics or glass and then raised by 28% (the median by which the solid metals' calculated surface energies exceed their liquids' measured surface tensions), and were 0.76 J/m² too high on average, most of all on nitrides, SiC and diamond, and their differences were worse than predicting none (1.04 against 0.54 J/m²). The dipole is unchecked. Where two metals' barriers were calculated to differ by 0.65 eV or more, the measured difference was typically a third of that, so a ranking of metals is the calculation's, and may not hold in real contacts. The 25 electron barriers that were calculated at 0.6 eV or less, with 1.5 eV or more for holes, were 0.5 eV too low on average. About a fifth of the library was added after this comparison: most of its magnets, ordered alloys and semimetals, every crystal of over 24 atoms, and those with Pr, Nd or a noble gas. Eleven electron barriers with those metals, seven of them Cr's, were then 0.77 eV off, or 0.43 without Cr on BN, which was 2.2 eV too low. Three more were stopped unfinished.", "properties": {"electron barrier": {"bar": "missed, with an error in a change of substrate of 0.63 eV, against a bar of 0.40 and 1.31 for predicting no change", "least_change_taken_as_resolved": "0.65 eV"}, "hole barrier": {"bar": "missed, with an error in a change of substrate of 0.80 eV, against a bar of 0.40 and 1.71 for predicting no change", "least_change_taken_as_resolved": "0.8 eV"}}, "failed": {"a barrier's change between two metals on one substrate": "an error of 0.44 eV, against a bar of 0.40 and 0.38 for predicting no change", "work of separation": "an error in a change of 1.04 J/m², against a bar of 0.45 and 0.54 for predicting no change"}}, "warnings": ["Nothing tests whether the two crystals would react, or whether this interface could be grown. Other faces, endings or oxygen contents can give very different values."], "caution": "Some of these results are doubtful; see the notes after them.", "substrate": {"formula": "LaYO3", "space_group": "Pnma", "lattice_lengths_A": [6.075, 8.487, 5.868], "face": "(100)", "cells_in_the_ending": 1, "outer_planes_before_relaxing": "O₂, LaO at 0.8 Å, Y₂ at 1.2 Å, LaO at 1.5 Å", "hse06_gap_eV": 6.36, "spin_orbit_coupling_included": true, "bare_ionisation_energy_eV": 6.52, "bare_electron_affinity_eV": 0.17}, "film": {"formula": "Nb5Se4", "space_group": "I4/m", "lattice_lengths_A": [9.904, 9.904, 3.444], "face": "(100)", "cells_in_the_ending": 1, "outer_planes_before_relaxing": "Se, Nb at 0.9 Å, Nb at 1.5 Å, Se at 2.2 Å", "bare_work_function_eV": 4.09}, "fit": "3 cells of Nb₅Se₄(100) on 2 of LaYO₃(100), with [001] along [01-1], in 99.6 Å² and 201 atoms; the film is strained by +0.2% and −2.9% in the plane and +1.6% along its normal", "values": {"electron_barrier_eV": 2.9, "hole_barrier_eV": 3.46, "work_of_separation_J_per_m2": 0.71, "shortest_distance_across_A": 1.92, "interface_dipole_eV": 1.03}, "standard_errors": {}, "definitions": {"electron_barrier_eV": "The substrate's conduction edge less the Fermi level.", "hole_barrier_eV": "The Fermi level less the substrate's valence edge.", "work_of_separation_J_per_m2": "The energy to part the interface into two relaxed slabs, with the film still strained.", "shortest_distance_across_A": "The shortest distance between an atom of the substrate and one of the film.", "interface_dipole_eV": "How far joining raises the film's levels against the substrate's, from where a common vacuum level puts them."}, "search": ["the learned potential PET-MAD, with D3's dispersion, relaxed 32 placings, and has a work of separation of 0.91 J/m² for this one", "LaYO₃ ends, before relaxing and in one cell of its face, in O₂, LaO at 0.8 Å, Y₂ at 1.2 Å, LaO at 1.5 Å", "Nb₅Se₄ ends, before relaxing and in one cell of its face, in Se, Nb at 0.9 Å, Nb at 1.5 Å, Se at 2.2 Å"], "other_endings": [], "bonding": "shortest distance across 1.92 Å (Nb–O, the film's atom first); contacts within 1.17 times their covalent radii and 0.7 Å of both atoms' shortest: Nb–O 2.0 per nm² at 1.92–1.99 Å, Se–Y 3.0 per nm² at 2.79–3.14 Å, Se–La 4.0 per nm² at 3.32–3.52 Å, Nb–La 1.0 per nm² at 3.51 Å", "structure": {"cell_A": [[5.868, 8.487, 0.0], [-5.868, 8.487, 0.0], [0.0, 0.0, 48.0]], "symbols": "O O O La Y Y La O O O O O O La Y Y La O O O O O O La Y Y La O O O O O O La Y Y La O O O O O O La Y Y La O O O O O O La Y Y La O O O O O O La Y Y La O O O O O O La Y Y La O O O O O O La Y Y La O O O O O O La Y Y La O O O O O O La Y Y La O O O O O O La Y Y La O O O Se Nb Nb Se Nb Se Nb Nb Se Se Nb Nb Se Nb Se Nb Nb Se Se Nb Nb Se Nb Se Nb Nb Se Se Nb Nb Se Nb Se Nb Nb Se Se Nb Nb Se Nb Se Nb Nb Se Se Nb Nb Se Nb Se Nb Nb Se Se Nb Nb Se Nb Se Nb Nb Se Se Nb Nb Se Nb Se Nb Nb Se Se Nb Nb Se Nb Se Nb Nb Se", "substrate_atoms": 120, "positions_from_the_learned_potential_A": [[-0.75, 12.59, 6.73], [-0.75, 8.62, 6.73], [-3.59, 10.61, 7.2], [-0.05, 6.36, 7.38], [-2.77, 8.58, 7.59], [-2.77, 12.63, 7.59], [0.06, 10.61, 7.68], [3.57, 6.36, 7.8], [1.27, 4.88, 8.75], [1.27, 7.86, 8.75], [-1.86, 12.18, 9.46], [-1.86, 9.03, 9.46], [0.77, 2.12, 10.14], [2.8, 6.37, 10.23], [-5.84, 8.5, 10.55], [0.03, 4.23, 10.55], [-2.85, 10.61, 10.91], [-0.72, 14.85, 10.85], [1.81, 4.83, 11.75], [1.81, 7.9, 11.75], [-1.13, 12.14, 12.43], [-1.13, 9.07, 12.43], [-3.7, 10.61, 13.24], [0.09, 6.37, 13.31], [-2.93, 8.49, 13.61], [2.93, 4.24, 13.61], [-0.09, 10.61, 13.91], [3.7, 6.37, 13.97], [1.13, 4.83, 14.79], [1.13, 7.9, 14.79], [-1.81, 12.14, 15.47], [-1.81, 9.07, 15.47], [0.76, 2.12, 16.28], [2.84, 6.37, 16.34], [0.0, 0.0, 16.65], [0.0, 4.24, 16.65], [-2.84, 10.61, 16.95], [-0.76, 14.85, 17.01], [1.81, 4.83, 17.82], [1.81, 7.9, 17.82], [-1.13, 12.14, 18.5], [-1.13, 9.07, 18.5], [-3.63, 10.62, 19.3], [0.08, 6.36, 19.34], [-2.91, 8.46, 19.67], [2.94, 4.25, 19.71], [-0.1, 10.65, 19.99], [3.65, 6.36, 20.09], [1.04, 4.81, 20.8], [1.16, 7.82, 20.94], [-1.9, 12.2, 21.65], [-1.71, 9.12, 21.51], [0.83, 2.21, 22.21], [3.15, 6.52, 22.52], [-5.71, 8.52, 22.55], [0.01, 4.35, 22.59], [-2.89, 10.49, 22.98], [-0.43, 14.88, 22.49], [1.39, 5.46, 24.07], [1.77, 8.37, 24.05], [-0.75, 4.11, 6.73], [5.12, 8.62, 6.73], [2.28, 10.61, 7.2], [-0.05, 14.85, 7.38], [3.1, 8.58, 7.59], [-2.77, 4.14, 7.59], [0.06, 2.12, 7.68], [-2.29, 6.36, 7.8], [1.27, 13.36, 8.75], [-4.6, 7.86, 8.75], [-1.86, 3.69, 9.46], [4.01, 9.03, 9.46], [0.77, 10.61, 10.14], [-3.07, 6.37, 10.23], [0.03, 8.5, 10.55], [0.03, 12.72, 10.55], [3.02, 10.61, 10.91], [-0.72, 6.37, 10.85], [1.81, 13.32, 11.75], [-4.06, 7.9, 11.75], [-1.13, 3.66, 12.43], [4.74, 9.07, 12.43], [2.17, 10.61, 13.24], [0.09, 14.85, 13.31], [2.93, 8.49, 13.61], [-2.93, 4.24, 13.61], [-0.09, 2.12, 13.91], [-2.17, 6.37, 13.97], [1.13, 13.32, 14.79], [-4.74, 7.9, 14.79], [-1.81, 3.66, 15.47], [4.06, 9.07, 15.47], [0.76, 10.61, 16.28], [-3.03, 6.37, 16.34], [0.0, 8.49, 16.65], [0.0, 12.73, 16.65], [3.03, 10.61, 16.95], [-0.76, 6.37, 17.01], [1.81, 13.32, 17.82], [-4.06, 7.9, 17.82], [-1.13, 3.66, 18.5], [4.74, 9.07, 18.5], [2.19, 10.57, 19.36], [0.06, 14.82, 19.41], [2.95, 8.48, 19.69], [2.94, 12.71, 19.69], [-0.02, 2.13, 19.9], [-2.22, 6.34, 20.1], [0.99, 13.05, 20.7], [-4.87, 8.11, 20.62], [-1.74, 3.52, 21.53], [3.93, 8.9, 21.72], [0.57, 10.53, 22.42], [-3.11, 6.32, 22.53], [0.01, 8.29, 22.65], [0.06, 12.75, 22.69], [2.79, 10.64, 22.99], [-0.95, 6.34, 22.96], [2.1, 12.82, 23.5], [-3.73, 8.35, 23.51], [3.37, 9.26, 41.27], [3.69, 6.94, 39.89], [3.62, 11.19, 39.39], [0.23, 15.85, 38.66], [0.06, 3.2, 37.87], [1.74, 10.41, 37.58], [-1.32, 14.82, 36.71], [3.87, 11.03, 36.07], [0.61, 13.39, 35.81], [4.4, 8.56, 35.16], [-2.82, 5.29, 34.97], [0.48, 15.6, 34.26], [3.31, 11.49, 33.58], [1.05, 13.09, 33.01], [-1.21, 14.69, 32.43], [-2.29, 4.92, 31.75], [1.03, 15.21, 31.05], [3.56, 9.16, 30.86], [1.53, 12.77, 30.18], [4.03, 6.69, 29.98], [3.47, 11.38, 29.21], [0.36, 15.67, 28.55], [0.15, 3.19, 27.99], [1.72, 10.38, 27.41], [-1.41, 14.85, 26.78], [4.1, 10.57, 26.24], [4.65, 8.26, 24.96], [1.41, 6.43, 41.27], [1.73, 4.11, 39.89], [1.66, 8.37, 39.39], [-1.73, 13.02, 38.66], [3.97, 8.85, 37.87], [-0.21, 7.58, 37.58], [-3.27, 12.0, 36.71], [1.92, 8.2, 36.07], [-1.34, 10.56, 35.81], [2.44, 5.73, 35.16], [1.09, 10.94, 34.97], [-1.47, 12.77, 34.26], [1.36, 8.66, 33.58], [-0.9, 10.26, 33.01], [-3.16, 11.86, 32.43], [1.62, 10.58, 31.75], [-0.91, 12.39, 31.07], [1.58, 6.28, 30.84], [-0.47, 9.94, 30.21], [2.09, 3.84, 29.92], [1.44, 8.5, 29.31], [-1.52, 12.91, 28.6], [3.94, 8.79, 28.17], [-0.09, 7.54, 27.25], [-3.23, 12.14, 26.83], [2.22, 8.23, 25.96], [-1.48, 12.74, 25.05], [-0.55, 3.61, 41.27], [-0.22, 1.28, 39.89], [-0.3, 5.54, 39.39], [-3.68, 10.19, 38.66], [2.02, 6.02, 37.87], [-2.17, 4.75, 37.58], [-5.23, 9.17, 36.71], [-0.04, 5.37, 36.07], [-3.3, 7.73, 35.81], [0.48, 2.9, 35.16], [-0.87, 8.11, 34.97], [-3.43, 9.94, 34.26], [-0.6, 5.83, 33.58], [-2.86, 7.43, 33.01], [-5.12, 9.03, 32.43], [-0.34, 7.75, 31.75], [-2.9, 9.56, 31.04], [-0.35, 3.49, 30.79], [-2.4, 7.1, 30.17], [0.14, 1.03, 29.93], [-0.47, 5.67, 29.21], [-3.52, 10.04, 28.46], [2.09, 6.07, 28.03], [-1.93, 4.67, 27.14], [-5.44, 9.1, 26.81], [0.67, 5.32, 25.84], [0.65, 2.72, 25.22]], "relaxed_positions_A": [[-0.75, 12.59, 6.73], [-0.75, 8.62, 6.73], [-3.59, 10.61, 7.2], [-0.05, 6.36, 7.38], [-2.77, 8.58, 7.59], [-2.77, 12.63, 7.59], [0.06, 10.61, 7.68], [3.57, 6.36, 7.8], [1.27, 4.88, 8.75], [1.27, 7.86, 8.75], [-1.86, 12.18, 9.46], [-1.86, 9.03, 9.46], [0.77, 2.12, 10.14], [2.8, 6.37, 10.23], [-5.84, 8.5, 10.55], [0.03, 4.23, 10.55], [-2.85, 10.61, 10.91], [-0.72, 14.85, 10.85], [1.81, 4.83, 11.75], [1.81, 7.9, 11.75], [-1.13, 12.14, 12.43], [-1.13, 9.07, 12.43], [-3.7, 10.61, 13.24], [0.09, 6.37, 13.31], [-2.93, 8.49, 13.61], [2.93, 4.24, 13.61], [-0.09, 10.61, 13.91], [3.7, 6.37, 13.97], [1.13, 4.83, 14.79], [1.13, 7.9, 14.79], [-1.81, 12.14, 15.47], [-1.81, 9.07, 15.47], [0.76, 2.12, 16.28], [2.84, 6.37, 16.34], [0.0, 0.0, 16.65], [0.0, 4.24, 16.65], [-2.84, 10.61, 16.95], [-0.76, 14.85, 17.01], [1.81, 4.83, 17.82], [1.81, 7.9, 17.82], [-1.13, 12.14, 18.5], [-1.13, 9.07, 18.5], [-3.63, 10.62, 19.31], [0.07, 6.36, 19.37], [-2.91, 8.47, 19.66], [2.94, 4.25, 19.72], [-0.11, 10.64, 20.01], [3.64, 6.36, 20.08], [1.07, 4.81, 20.83], [1.16, 7.85, 20.95], [-1.85, 12.16, 21.6], [-1.69, 9.1, 21.49], [0.84, 2.2, 22.21], [3.15, 6.53, 22.53], [-5.69, 8.52, 22.57], [0.01, 4.34, 22.61], [-2.87, 10.48, 22.97], [-0.44, 14.88, 22.53], [1.39, 5.49, 24.08], [1.81, 8.34, 24.05], [-0.75, 4.11, 6.73], [5.12, 8.62, 6.73], [2.28, 10.61, 7.2], [-0.05, 14.85, 7.38], [3.1, 8.58, 7.59], [-2.77, 4.14, 7.59], [0.06, 2.12, 7.68], [-2.29, 6.36, 7.8], [1.27, 13.36, 8.75], [-4.6, 7.86, 8.75], [-1.86, 3.69, 9.46], [4.01, 9.03, 9.46], [0.77, 10.61, 10.14], [-3.07, 6.37, 10.23], [0.03, 8.5, 10.55], [0.03, 12.72, 10.55], [3.02, 10.61, 10.91], [-0.72, 6.37, 10.85], [1.81, 13.32, 11.75], [-4.06, 7.9, 11.75], [-1.13, 3.66, 12.43], [4.74, 9.07, 12.43], [2.17, 10.61, 13.24], [0.09, 14.85, 13.31], [2.93, 8.49, 13.61], [-2.93, 4.24, 13.61], [-0.09, 2.12, 13.91], [-2.17, 6.37, 13.97], [1.13, 13.32, 14.79], [-4.74, 7.9, 14.79], [-1.81, 3.66, 15.47], [4.06, 9.07, 15.47], [0.76, 10.61, 16.28], [-3.03, 6.37, 16.34], [0.0, 8.49, 16.65], [0.0, 12.73, 16.65], [3.03, 10.61, 16.95], [-0.76, 6.37, 17.01], [1.81, 13.32, 17.82], [-4.06, 7.9, 17.82], [-1.13, 3.66, 18.5], [4.74, 9.07, 18.5], [2.18, 10.57, 19.38], [0.07, 14.81, 19.42], [2.95, 8.48, 19.69], [2.94, 12.7, 19.69], [-0.03, 2.13, 19.92], [-2.21, 6.34, 20.06], [1.02, 13.08, 20.73], [-4.83, 8.05, 20.66], [-1.71, 3.52, 21.5], [3.98, 8.91, 21.68], [0.55, 10.52, 22.45], [-3.11, 6.31, 22.49], [0.02, 8.28, 22.68], [0.07, 12.75, 22.71], [2.8, 10.63, 22.96], [-0.94, 6.33, 22.9], [2.11, 12.8, 23.49], [-3.7, 8.34, 23.49], [3.37, 9.29, 41.3], [3.69, 6.97, 39.92], [3.62, 11.23, 39.41], [0.23, 15.88, 38.68], [0.06, 3.23, 37.89], [1.74, 10.44, 37.6], [-1.31, 14.86, 36.73], [3.88, 11.06, 36.1], [0.61, 13.42, 35.84], [4.4, 8.59, 35.18], [-2.82, 5.32, 35.0], [0.48, 15.63, 34.29], [3.31, 11.52, 33.61], [1.05, 13.12, 33.03], [-1.2, 14.72, 32.45], [-2.29, 4.95, 31.78], [1.01, 15.24, 31.08], [3.55, 9.21, 30.84], [1.55, 12.78, 30.2], [4.04, 6.68, 29.97], [3.49, 11.41, 29.24], [0.4, 15.67, 28.55], [0.15, 3.17, 27.96], [1.72, 10.44, 27.37], [-1.41, 14.89, 26.82], [4.08, 10.61, 26.23], [4.66, 8.31, 24.99], [1.41, 6.47, 41.3], [1.74, 4.14, 39.92], [1.66, 8.4, 39.41], [-1.73, 13.05, 38.68], [3.97, 8.88, 37.89], [-0.21, 7.61, 37.6], [-3.27, 12.03, 36.73], [1.92, 8.23, 36.1], [-1.34, 10.59, 35.84], [2.44, 5.76, 35.18], [1.09, 10.97, 35.0], [-1.47, 12.8, 34.29], [1.36, 8.69, 33.61], [-0.9, 10.29, 33.03], [-3.16, 11.89, 32.45], [1.62, 10.61, 31.78], [-0.93, 12.43, 31.09], [1.56, 6.33, 30.81], [-0.44, 9.95, 30.22], [2.12, 3.88, 29.93], [1.45, 8.52, 29.3], [-1.5, 12.91, 28.6], [3.96, 8.84, 28.15], [-0.1, 7.56, 27.17], [-3.24, 12.15, 26.83], [2.23, 8.27, 25.99], [-1.56, 12.82, 25.03], [-0.54, 3.64, 41.3], [-0.22, 1.31, 39.92], [-0.29, 5.57, 39.41], [-3.68, 10.22, 38.68], [2.02, 6.06, 37.89], [-2.17, 4.78, 37.6], [-5.23, 9.2, 36.73], [-0.04, 5.4, 36.1], [-3.3, 7.76, 35.84], [0.49, 2.93, 35.18], [-0.87, 8.14, 35.0], [-3.43, 9.97, 34.29], [-0.6, 5.86, 33.61], [-2.86, 7.46, 33.03], [-5.12, 9.06, 32.45], [-0.33, 7.78, 31.78], [-2.91, 9.59, 31.07], [-0.36, 3.53, 30.78], [-2.38, 7.12, 30.19], [0.18, 1.06, 29.92], [-0.49, 5.69, 29.19], [-3.48, 10.06, 28.47], [2.07, 6.06, 28.02], [-1.89, 4.71, 27.07], [-5.41, 9.12, 26.84], [0.63, 5.32, 25.83], [0.67, 2.73, 25.22]], "largest_force_eV_per_A": 0.048}, "notes_on_the_results": {"known_limit": "The crystals have begun to react or mix, which the values include, where atoms have lost at least half of their shortest bonds to their own crystal and are bonded to the other: 1 Se of Nb₅Se₄ (from Nb to Y). Against measurements of liquid metals on crystals with a gap, this method's works of separation did worse than predicting no change. They are those of ideal, clean faces, and can be many times the measured ones, above all on diamond, SiC and nitrides.", "warnings": ["The interface has rearranged, moving an atom of Se in Nb₅Se₄ by 2.3 Å. The work includes that, and another search could end elsewhere."]}, "run_times": ["structure search with the learned potential PET-MAD and D3 (201 atoms): 388 s on 16 vCPUs (AMD EPYC).", "r²SCAN+rVV10 potentials and edges of a bulk crystal in our DFT code (20 atoms): 8 s on 16 vCPUs (AMD EPYC).", "HSE06 band edges of a bulk crystal in our DFT code (20 atoms): 29 s on 60 vCPUs (AMD EPYC).", "r²SCAN+rVV10 relaxation of a slab in our DFT code, 3 runs (81 to 201 atoms): 77 to 810 s each on 16 vCPUs (AMD EPYC, Intel Xeon).", "r²SCAN+rVV10 single point of a slab in our DFT code (201 atoms): 441 s on 60 vCPUs (AMD EPYC).", "r²SCAN+rVV10 single point of a slab in our DFT code, 2 runs (81 to 120 atoms): 137 to 218 s each on 16 vCPUs (AMD EPYC, Intel Xeon)."]}